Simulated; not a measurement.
{"property": "segregation of a dopant, solute or vacancy to a planar fault", "host": "Os", "host_structure": "hcp", "fault": "I2 stacking fault on (0 0 0 1)", "guest": "interstitial He", "series": ["Interstitials at the I2 stacking fault on (0 0 0 1) in hcp Os"], "definition": "A segregation energy is that of the cell with the guest at a site, less that with it at the reference, 11.9 Å from the fault's middle. A negative one means that the fault binds the guest.", "method": "r²SCAN, with plane waves and PAW, in a fixed periodic cell of 144 sites, in which the faults lie 26 Å apart and the guest 9.5 Å from its images. The learned potential PET-MAD, which knows no charge, relaxed 13 starts, in the empty spheres near the fault and far from it. r²SCAN relaxed every atom from 5 starts, among them the potential's lowest forms, keeping each start's symmetry. The plane waves faded out smoothly about a cutoff of 540 eV, with Gaussian smearing of 0.2 eV, and energies are taken to zero width. It was relaxed on 4×4×1 k-points, and its energy is on 7×7×2. The DFT code's search for lower electronic states ran on each final structure, on the coarser mesh, and included magnetic ones. PBEsol and RPBE repeated the main sites as single points on r²SCAN's structures, at 330 and 330 eV. The structures were scaled by 0.997 for PBEsol and 1.010 for RPBE, which brings the pure host to that functional's own volume. There is no spin–orbit coupling, and no vibration or temperature. Neighbours are listed out to 3.26 Å, or to 1.22 times the nearest one's distance if that is more.", "known_errors": "These segregation energies haven't been checked against measurements. Wider or longer cells, or denser k-meshes, moved the energies of ten substitutional solutes in nonmagnetic elemental metals by 0.005 eV (5%) on average, and at most by 0.02. Larger cells weren't tried in compounds. A search with three times the starts and no symmetry changed one of 13 cases drawn at random, none of them an interstitial, by over 0.01 eV. That was Ni in TiN, by 0.06, which can leave its site in several directions. A metal's expansion is an estimate, corrected by the finer mesh's stress and a guessed stiffness, and can differ by 0.05 Å from its relaxed structure's.", "segregation_energy_on_the_lowest_site_found_in_the_fault's_own_layers_eV": {"r2SCAN": -0.529, "PBEsol": -0.523, "RPBE": -0.543}, "agreement": "The methods agree on the sign. They span 0.02, or 4% of their mean size.", "sites": [{"height_ang": 0.03, "segregation_energy_eV": {"r2SCAN": -0.483}, "r2SCAN": {"neighbours_ang": "1 Os at 1.748, 1 Os at 1.782, 1 Os at 2.139, 1 Os at 2.257, 1 Os at 2.494, 1 Os at 2.503, 1 Os at 2.808, 1 Os at 2.896", "bader_charge_e": -0.14, "segregation_on_the_coarser_mesh_eV": -0.535}}, {"height_ang": -0.54, "segregation_energy_eV": {"r2SCAN": -0.3}, "r2SCAN": {"neighbours_ang": "1 Os at 1.891, 1 Os at 1.913, 2 Os at 1.925, 2 Os at 3.162, 1 Os at 3.175, 2 Os at 3.182, 2 Os at 3.187, 3 Os at 3.200, 2 Os at 3.212", "bader_charge_e": -0.14, "segregation_on_the_coarser_mesh_eV": -0.353}}, {"height_ang": 0.62, "segregation_energy_eV": {"r2SCAN": -0.529, "PBEsol": -0.523, "RPBE": -0.543}, "r2SCAN": {"neighbours_ang": "1 Os at 1.698, 2 Os at 1.963, 2 Os at 2.388, 1 Os at 2.520, 1 Os at 2.674, 2 Os at 3.104", "bader_charge_e": -0.13, "segregation_on_the_coarser_mesh_eV": -0.591}}, {"height_ang": 3.16, "segregation_energy_eV": {"r2SCAN": 0.054}, "r2SCAN": {"neighbours_ang": "1 Os at 1.776, 2 Os at 1.783, 2 Os at 2.597, 1 Os at 2.606, 2 Os at 2.763, 1 Os at 2.770, 2 Os at 3.176, 1 Os at 3.186", "bader_charge_e": -0.12, "segregation_on_the_coarser_mesh_eV": 0.057}}, {"height_ang": 11.91, "role": "the reference", "stands_at_eV": 0.0, "r2SCAN": {"neighbours_ang": "1 Os at 1.778, 2 Os at 1.787, 2 Os at 2.670, 1 Os at 2.677, 2 Os at 2.683, 1 Os at 2.689, 2 Os at 3.171, 1 Os at 3.183", "bader_charge_e": -0.12}}], "relaxation_volume_at_the_reference_from_the_cell's_pressure_r2SCAN_ang3": 6.0, "clean_fault_r2SCAN": {"energy_mJ_per_m2": 810, "expansion_along_the_normal_ang": 0.08, "volume_for_each_site_ang3": 14.06}, "perfect_crystal_r2SCAN": {"space_group": "P6_3/mmc (194)", "unstrained_cell_to_which_the_indices_refer": {"a_ang": 2.738, "b_ang": 2.738, "c_ang": 4.318, "alpha": 90.0, "beta": 90.0, "gamma": 120.0}, "bulk_modulus_at_fixed_shape_and_sites_GPa": 427}, "structures_r2SCAN": {"about": "The atoms are those nearest the guest, in Å from it, with z along the fault's normal.", "cell_ang": [[8.214, -4.743, 0.0], [0.0, 9.485, 0.0], [-1.369, -0.79, 25.987]], "at_a_height_of_0.62_ang": ["He 0.000 0.000 0.000", "Os -1.391 -0.803 0.553", "Os 1.740 -0.744 0.523", "Os 0.225 1.879 0.523", "Os 0.185 -1.537 -1.818", "Os -1.239 0.929 -1.818", "Os 1.556 0.898 -1.767", "Os 0.177 0.102 2.666", "Os 0.183 -3.057 0.507", "Os -2.556 1.687 0.507", "Os 2.923 1.688 0.513", "Os -2.576 -1.487 -1.773", "Os 2.913 -1.484 -1.766", "Os 0.172 3.265 -1.766", "Os -1.190 -2.281 2.683", "Os -2.571 0.110 2.683", "Os 1.547 -2.269 2.671", "Os -1.192 2.475 2.671", "Os 0.178 0.103 -3.918", "Os 1.557 2.478 2.681", "Os 2.925 0.110 2.681", "Os -3.934 -0.690 0.501", "Os -2.565 -3.061 0.501", "Os 2.941 -3.044 0.505", "Os -1.166 4.069 0.505", "Os -1.197 -3.846 -1.755", "Os -3.930 0.886 -1.755", "Os 1.537 -3.845 -1.756", "Os -2.561 3.254 -1.756", "Os -1.198 -2.272 -3.926"], "at_the_reference": ["He 0.000 0.000 0.000", "Os -1.540 -0.889 0.007", "Os 0.009 1.787 0.007", "Os 1.552 -0.885 0.007", "Os 0.008 -1.579 -2.153", "Os -1.363 0.796 -2.153", "Os 1.378 0.796 -2.153", "Os -1.365 0.796 2.169", "Os 0.007 -1.580 2.169", "Os 1.378 0.796 2.168", "Os 0.006 -3.171 0.005", "Os -2.743 1.591 0.005", "Os 2.757 1.592 0.005", "Os -2.754 -1.590 -2.185", "Os -2.755 -1.590 2.199", "Os 2.768 -1.590 -2.184", "Os 0.007 3.192 -2.184", "Os 2.767 -1.590 2.198", "Os 0.006 3.191 2.198", "Os -1.355 3.972 0.004", "Os 2.762 -3.159 0.004", "Os -1.363 -0.787 -4.309", "Os 0.007 1.586 -4.309", "Os 1.377 -0.787 -4.309", "Os -1.364 -0.788 4.318", "Os 0.005 1.585 4.318", "Os 1.375 -0.788 4.318", "Os 1.378 -3.945 -2.161", "Os -2.727 3.166 -2.161", "Os -1.364 -3.946 2.176"]}, "run_times": ["r²SCAN relaxation of the perfect crystal, in the DFT code (2 atoms): 24 s on 8 vCPUs (AMD EPYC).", "r²SCAN relaxation of a fault, with single points of it and of the perfect crystal, in the DFT code (12 atoms): 602 s on 16 vCPUs (AMD EPYC 9755).", "a search of a guest's sites and forms on the learned potential PET-MAD (144 atoms): 110 s on 16 vCPUs (Intel Xeon).", "r²SCAN runs of the wide cell without a guest, in the DFT code, 2 runs (144 atoms): 297 to 1,464 s each on 16 vCPUs (AMD EPYC 9755, Intel Xeon).", "r²SCAN relaxation and single point of a guest at one site, in the DFT code, 4 runs (145 atoms): 3,149 to 4,143 s each on 16 vCPUs (AMD EPYC, Intel Xeon 6975P-C).", "r²SCAN relaxation and single point of a guest at one site, in the DFT code (145 atoms): 2,324 s on 32 vCPUs (AMD EPYC 9755).", "PBEsol search for the perfect crystal's volume, in the DFT code (2 atoms): 12 s on 8 vCPUs (AMD EPYC).", "PBEsol single points on r²SCAN's structures, in the DFT code, 2 runs (145 atoms): 1,050 to 1,781 s each on 16 vCPUs (AMD EPYC 9755, Intel Xeon Platinum 8488C).", "RPBE search for the perfect crystal's volume, in the DFT code (2 atoms): 15 s on 8 vCPUs (AMD EPYC).", "RPBE single points on r²SCAN's structures, in the DFT code, 2 runs (145 atoms): 1,072 to 1,218 s each on 16 vCPUs (AMD EPYC 9755, Intel Xeon 6975P-C)."]}